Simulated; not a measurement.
{"formula": "Zr5Mn4In", "space_group": "P4/mmm", "property": "plasma frequency and Fermi velocity", "method": {"name": "r²SCAN", "program": "The DFT code and BoltzTraP2 26.3.1", "known_error": "In our tests on 28 metals, its plasma frequencies missed the measured ones by 13% in the median and were mostly too high, most of all in the magnets Fe and FeSn, at 1.7 and 2.6 times the measured."}, "notes": ["BoltzTraP2 interpolated the bands from 731 irreducible k-points. The sums over the Fermi surface are at 300 K, without spin–orbit coupling. The plasma frequency is Drude's, unscreened. All electrons are taken to have one mean free path λ, which isn't calculated. Correlations that make electrons heavier are left out.", "These are the figures of the magnetic order that is given, and can change much with that order.", "The remaining notes are on the crystal's structure and ground state.", "r²SCAN can give a metal moments that are too large, or that the real one lacks, and can choose the wrong order.", "r²SCAN's large moments on Mn made several metals' volumes over 5% too large in our tests."], "caution": "The crystal's structure or ground state is in some doubt; see the notes after the results.", "structure": {"cell": {"a": 3.102, "c": 20.471}, "sites": [["Zr", "1a", 0, 0, 0], ["Zr", "2g", 0, 0, 0.1945], ["Zr", "2g", 0, 0, 0.3858], ["Mn", "2h", 0.5, 0.5, 0.0953], ["Mn", "2h", 0.5, 0.5, 0.291], ["In", "1d", 0.5, 0.5, 0.5]], "relaxed_in": "r²SCAN", "starting_structure": "a guess, made by putting other elements into a known structure and scaling its cell"}, "values": {"plasma_frequency_eV": 3.31, "rms_fermi_velocity_1e5_m_per_s": 3.51, "resistivity_times_mean_free_path_1e-16_ohm_m2": 17.1, "lowest_plasma_frequency_eV": 1.17, "highest_plasma_frequency_eV": 3.97, "resistivity_times_mean_free_path_along_best_axis_1e-16_ohm_m2": 12.1, "resistivity_times_mean_free_path_along_worst_axis_1e-16_ohm_m2": 103}, "ground_state": {"method": "r²SCAN", "program": "dft", "energy_above_hull_meV_per_atom": 124, "magnetic_order": "antiferromagnetic"}, "notes_on_the_results": {"notes": ["The plasma frequency is 3.97 eV in the ab plane and 1.17 along c, with a root mean square of 3.31. On their own k-mesh, these sums have 0.67 states per eV and atom at the Fermi level.", "The resistivity times λ is 12.1 × 10⁻¹⁶ Ω m² in the ab plane and 103 along c, with a harmonic mean of 17.1.", "The remaining notes are on the crystal's structure and ground state.", "The crystal's relaxation moved far from the starting structure."]}, "run_times": {"this_property": ["r²SCAN single point with band energies, 8 runs (10 atoms, 484 k-points, spin-polarised): from 25 s (bands at 63 k-points) to 69 s (bands at 320 k-points) on 16 vCPUs (AMD EPYC), summing to 6.2 min.", "BoltzTraP2, band interpolation and Boltzmann transport, 4 runs (10 atoms, 16 bands): from 5 s (63 irreducible k-points) to 12 s (731 irreducible k-points) on 4 vCPUs (AMD EPYC), summing to 28 s.", "Together these used 1.7 vCPU-hours."]}}